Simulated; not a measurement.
{"property": "segregation of a dopant, solute or vacancy to a planar fault", "host": "GaSb", "host_structure": "zinc-blende", "fault": "intrinsic stacking fault on (1 1 1)", "guest": "S on a site of Sb, at a charge of +1", "series": ["Guests on sites of Sb at the intrinsic stacking fault on (1 1 1) in zinc-blende GaSb"], "definition": "A segregation energy is that of the cell with the guest at a site, less that with it at the reference, 13.7 Å from the fault's middle. A negative one means that the fault binds the guest. The cell has a uniform background of opposite charge, and no free carriers. The record is for this charge alone, which needn't be the stable one. The fault is polar: in r²SCAN an electron's potential energy steps by −0.018 eV across it, as the height rises towards the cation face. So a positive guest lies 0.018 eV higher anywhere above the fault, until free carriers screen the step. Its energies are shifted to count from the crystal on the other side, with the repeated cell's own field taken out. Every method takes r²SCAN's step, so they agree more than they otherwise would.", "method": "r²SCAN, with plane waves and PAW, in a fixed periodic cell of 192 sites, in which the faults lie 28 Å apart and the guest 15.0 Å from its images. The learned potential PET-MAD, which knows no charge, relaxed 20 starts, with the guest or its neighbours pushed off each site. r²SCAN relaxed every atom, from each ideal site, shaken and without symmetry. The plane waves faded out smoothly about a cutoff of 360 eV, with Gaussian smearing of 0.01 eV, and energies are taken to zero width. The k-mesh was 2×2×1, shifted off Γ. The DFT code's search for lower electronic states ran on each final structure, and included magnetic ones. HSE06 and PBEsol repeated the main sites as single points on r²SCAN's structures, at 300 and 300 eV. The structures were scaled by 0.997 for PBEsol, which brings the pure host to that functional's own volume. There is no spin–orbit coupling, and no vibration or temperature. Neighbours are listed out to 3.24 Å, or to 1.22 times the nearest one's distance if that is more.", "known_errors": "No segregation energy has been checked against a measurement. Wider or longer cells moved ten guests' energies by 0.003 eV (3%) on average, and at most by 0.019. A search with about three times the starts, and harder shakes, changed one of 32 cases drawn at random by over 0.01 eV: an interstitial H, by 0.08. None of those guests had a lone pair.", "segregation_energy_on_the_site_nearest_the_fault's_middle_eV": {"r2SCAN": -0.006, "HSE06": -0.004, "PBEsol": -0.01}, "agreement": "Every method is within 0.01 of zero.", "sites": [{"height_ang": -0.45, "segregation_energy_eV": {"r2SCAN": -0.006, "HSE06": -0.004, "PBEsol": -0.01}, "r2SCAN": {"without_the_guest": {"stacking": "hexagonal", "neighbours_ang": "3 Ga at 2.658, 1 Ga at 2.670", "bader_charge_e": -0.39}, "neighbours_ang": "3 Ga at 2.545, 1 Ga at 2.572", "move_off_the_site_ang": 0.02, "bader_charge_e": -0.94, "gap_on_a_mesh_that_misses_the_band_edges_eV": 0.87}}, {"height_ang": 3.12, "segregation_energy_eV": {"r2SCAN": 0.016, "HSE06": 0.014, "PBEsol": 0.013}, "r2SCAN": {"without_the_guest": {"stacking": "hexagonal", "neighbours_ang": "3 Ga at 2.656, 1 Ga at 2.669", "bader_charge_e": -0.38}, "neighbours_ang": "3 Ga at 2.549, 1 Ga at 2.563", "move_off_the_site_ang": 0.01, "bader_charge_e": -0.94, "gap_on_a_mesh_that_misses_the_band_edges_eV": 0.87}}, {"height_ang": -4.0, "segregation_energy_eV": {"r2SCAN": -0.005}, "r2SCAN": {"without_the_guest": {"stacking": "cubic", "neighbours_ang": "4 Ga at 2.656", "bader_charge_e": -0.38}, "neighbours_ang": "4 Ga at 2.547", "move_off_the_site_ang": 0.01, "bader_charge_e": -0.94, "gap_on_a_mesh_that_misses_the_band_edges_eV": 0.86}}, {"height_ang": -11.08, "segregation_energy_eV": {"r2SCAN": 0.002}, "r2SCAN": {"without_the_guest": {"stacking": "cubic", "neighbours_ang": "4 Ga at 2.655", "bader_charge_e": -0.38}, "neighbours_ang": "1 Ga at 2.544, 3 Ga at 2.550", "move_off_the_site_ang": 0.0, "bader_charge_e": -0.94, "gap_on_a_mesh_that_misses_the_band_edges_eV": 0.82}}, {"height_ang": 13.74, "role": "the reference", "stands_at_eV": 0.018, "r2SCAN": {"without_the_guest": {"stacking": "cubic", "neighbours_ang": "4 Ga at 2.655", "bader_charge_e": -0.38}, "neighbours_ang": "1 Ga at 2.542, 3 Ga at 2.550", "move_off_the_site_ang": 0.0, "bader_charge_e": -0.94, "gap_on_a_mesh_that_misses_the_band_edges_eV": 0.82}}], "clean_fault_r2SCAN": {"energy_mJ_per_m2": 48.8, "expansion_along_the_normal_ang": 0.031, "volume_for_each_site_ang3": 28.86}, "perfect_crystal_r2SCAN": {"space_group": "F-43m (216)", "unstrained_cell_to_which_the_indices_refer": {"a_ang": 6.132, "b_ang": 6.132, "c_ang": 6.132, "alpha": 90.0, "beta": 90.0, "gamma": 90.0}, "bulk_modulus_at_fixed_shape_and_sites_GPa": 54, "unstrained_gap_eV": 0.42}, "structures_r2SCAN": {"about": "The atoms are those nearest the guest, in Å from it, with z along the fault's normal.", "cell_ang": [[13.009, -7.511, 0.0], [0.0, 15.021, 0.0], [0.0, 0.0, 28.356]], "at_a_height_of_-0.45_ang": ["S 0.000 0.000 0.000", "Ga -2.077 1.200 0.845", "Ga 2.079 1.200 0.846", "Ga 0.001 -2.402 0.846", "Ga 0.001 0.001 -2.572", "Sb -4.289 -0.026 -0.028", "Sb -2.167 -3.703 -0.028", "Sb -2.122 3.729 -0.028", "Sb 2.124 3.728 -0.028", "Sb 4.291 -0.026 -0.028", "Sb 2.169 -3.703 -0.028", "Sb -2.130 1.232 3.523", "Sb 0.002 -2.461 3.524", "Sb 2.135 1.231 3.524", "Sb 0.001 -2.496 -3.515", "Sb -2.161 1.248 -3.515", "Sb 2.164 1.248 -3.515", "Ga 0.002 0.002 4.490"], "at_the_reference": ["S 0.000 0.000 0.000", "Ga 0.001 0.001 -2.542", "Ga 2.082 -1.201 0.848", "Ga -2.083 -1.203 0.850", "Ga 0.001 2.406 0.849", "Sb 2.127 -1.228 3.512", "Sb -2.128 -1.228 3.513", "Sb 0.000 2.457 3.513", "Sb 0.000 -2.492 -3.490", "Sb -2.158 1.247 -3.490", "Sb 2.159 1.247 -3.490", "Sb 4.294 0.020 -0.016", "Sb -2.130 -3.729 -0.016", "Sb 2.130 -3.728 -0.016", "Sb -4.294 0.020 -0.016", "Sb 2.165 3.709 -0.016", "Sb -2.164 3.709 -0.016"]}, "run_times": ["r²SCAN relaxation of the perfect crystal, in the DFT code (2 atoms): 9 s on 8 vCPUs (AMD EPYC).", "r²SCAN relaxation of a fault, with single points of it and of the perfect crystal, in the DFT code, 2 runs (16 to 28 atoms): 70 to 165 s each on 16 vCPUs (AMD EPYC).", "a search of a guest's sites and forms on the learned potential PET-MAD (192 atoms): 58 s on 16 vCPUs (AMD EPYC).", "r²SCAN runs of the wide cell without a guest, in the DFT code, 2 runs (192 atoms): 71 to 234 s each on 16 vCPUs (AMD EPYC, AMD EPYC 9755).", "r²SCAN relaxation and single point of a guest at one site, in the DFT code, 5 runs (192 atoms): 443 to 1,601 s each on 16 vCPUs (AMD EPYC, AMD EPYC 9R45, Intel Xeon).", "HSE06 single points on r²SCAN's structures, in the DFT code (192 atoms): 74 s on one H100.", "PBEsol search for the perfect crystal's volume, in the DFT code (2 atoms): 5 s on 8 vCPUs (AMD EPYC).", "PBEsol single points on r²SCAN's structures, in the DFT code, 3 runs (192 atoms): 365 to 613 s each on 16 vCPUs (AMD EPYC, Intel Xeon)."]}